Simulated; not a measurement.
{"series": "Adsorption of HCHO on α-Al₂O₃(0001)", "what_changes": "how the surface is ended", "about": "These values are gathered from the members' own records, and the series may have further members that aren't given here. A pair of members is compared in the methods that have both. The methods disagree on it if two put it in opposite orders, each by more than any stated margin, and it's otherwise too close to tell if one is within that margin. Signs are counted likewise. A percentage is null where the mean size is within the margin. Agreement between methods doesn't show that they're right.", "quantities": [{"quantity": "adsorption energy, in eV", "methods_and_checks": ["Plane-wave PAW DFT, with one adsorbate in a periodic slab's cell. A learned potential proposed the poses, r²SCAN+rVV10 relaxed the best, and the other functionals took its lowest structure, which they relaxed again on metals and left as it was elsewhere, so another form may be lower in them. Each value is for the lowest structure found in which the adsorbate stays whole, counted from the clean slab and the free adsorbate, and is negative for binding. A member that reacted in every start, or in effect in its lowest structure, is missing. Reactions weren't searched for and no barrier was calculated, so a member with no remark on a lower product may be only metastable too. Members can also differ in their cell, as each one's coverage shows, and unlike surfaces in their slab's thickness and in how fully they're ended."], "members": [{"member": "bare α-Al₂O₃(0001)", "note": "0.7 per nm²; O bonded to the surface's Al at 1.75 Å", "r²SCAN+rVV10": -1.72, "rev-vdW-DF2": -1.52, "RPBE-D3": -1.39, "HSE06-D3": -1.71, "ωB97M-V": -1.63}, {"member": "fluorinated α-Al₂O₃(0001), with 15.3 bridging F per nm²", "note": "0.7 per nm²; no bond to the surface; its class is unchecked against measurements", "r²SCAN+rVV10": -0.2, "rev-vdW-DF2": -0.16, "RPBE-D3": -0.16, "HSE06-D3": -0.2, "ωB97M-V": -0.2}, {"member": "hydroxylated α-Al₂O₃(0001), with 15.3 bridging OH per nm²", "note": "0.7 per nm²; hydrogen-bonded; its class is unchecked against measurements", "r²SCAN+rVV10": -0.52, "rev-vdW-DF2": -0.47, "RPBE-D3": -0.47, "HSE06-D3": -0.46, "ωB97M-V": -0.43}], "agreement": {"margin": 0.05, "all methods": {"on_each_member's_sign": {"agree": 3, "disagree": 0}, "on_each_pair's_order": {"agree": 3, "disagree": 0}}, "rev-vdW-DF2 against r²SCAN+rVV10": {"on_each_member's_sign": {"agree": 3, "disagree": 0}, "on_each_pair's_order": {"agree": 3, "disagree": 0}, "mean_difference": 0.0967, "mean_absolute_difference_as_percent_of_the_mean_size": 11.9, "mean_absolute_difference_in_changes_between_members_as_percent_of_their_mean_size": 10.5}, "RPBE-D3 against r²SCAN+rVV10": {"on_each_member's_sign": {"agree": 3, "disagree": 0}, "on_each_pair's_order": {"agree": 3, "disagree": 0}, "mean_difference": 0.14, "mean_absolute_difference_as_percent_of_the_mean_size": 17.2, "mean_absolute_difference_in_changes_between_members_as_percent_of_their_mean_size": 19.1}, "HSE06-D3 against r²SCAN+rVV10": {"on_each_member's_sign": {"agree": 3, "disagree": 0}, "on_each_pair's_order": {"agree": 3, "disagree": 0}, "mean_difference": 0.0233, "mean_absolute_difference_as_percent_of_the_mean_size": 2.9, "mean_absolute_difference_in_changes_between_members_as_percent_of_their_mean_size": 3.9}, "ωB97M-V against r²SCAN+rVV10": {"on_each_member's_sign": {"agree": 3, "disagree": 0}, "on_each_pair's_order": {"agree": 3, "disagree": 0}, "mean_difference": 0.06, "mean_absolute_difference_as_percent_of_the_mean_size": 7.4, "mean_absolute_difference_in_changes_between_members_as_percent_of_their_mean_size": 5.9}}}]}